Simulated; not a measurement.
{"formula": "Y4Ge3S12", "space_group": "R3c", "property": "Bader charges", "method": {"name": "r²SCAN, with Bader's analysis of the density", "program": "our DFT code", "known_error": "In our tests on over 100 crystals, our DFT code's and VASP's mean charges of an element differed by 0.01 e in the median, and by about 0.3 e at most, in perchlorates, where our DFT code's match a calculation with all the electrons."}, "notes": ["Sites are numbered by element in the order of the structure's list, and are given only where an element's atoms differ by 0.05 e or more.", "A Bader charge is not an oxidation state: in a salt it's usually smaller, and in an alloy it also counts how the atoms share the space.", "Our own script averages the atoms' charges, and gives any maximum of the density on a bond between two like atoms of a non-metal or metalloid to those atoms.", "The remaining notes are on the crystal's structure and ground state.", "The gap in r²SCAN is typically 20 to 30% too narrow, by our tests."], "structure": {"cell": {"a": 19.19, "c": 7.752}, "sites": [["Y", "6a", 0, 0, 0], ["Y", "18b", 0.0091, 0.2365, 0.2221], ["Ge", "18b", 0.1469, 0.4684, 0.3363], ["S", "18b", 0.0635, 0.3921, 0.5418], ["S", "18b", 0.0901, 0.204, 0.5092], ["S", "18b", 0.1221, 0.0566, 0.2493], ["S", "18b", 0.1494, 0.3791, 0.1628]], "relaxed_in": "r²SCAN", "starting_structure": "a guess, made by putting other elements into another crystal's structure, and relaxing or resizing it with learned potentials"}, "values": {"mean_charges_e": {"Y": 2.07, "Ge": 1.44, "S": -1.05}, "charges_of_unlike_sites_e": {"S1": -1.02, "S2": -1.03, "S3": -1.12, "S4": -1.04}, "mean_basin_volumes_Å3": {"Y": 14.9, "Ge": 12.0, "S": 26.4}}, "ground_state": {"method": "r²SCAN", "program": "our DFT code", "energy_above_hull_meV_per_atom": 20, "magnetic_order": "none"}, "run_times": {"this_property": ["Our DFT code, r²SCAN single point with Bader charges (38 atoms, 54 k-points): 27 s on 16 vCPUs (AMD EPYC)."]}}